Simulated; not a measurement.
{"property": "nucleation of a metal on a surface: a small cluster", "metal": "Fe", "atoms": 2, "substrate": "monolayer 1T-SnS₂", "series": ["Fe clusters on monolayer 1T-SnS₂, by the number of atoms", "Clusters of 2 atoms on monolayer 1T-SnS₂, by the metal", "Clusters of 2 Fe atoms, by the substrate"], "slab": "It's one free-standing layer. Its cell has 48 atoms.", "method": "Plane-wave PAW DFT in our DFT code, with a dipole correction, a 2×2 k-mesh and 0.03 eV of Gaussian smearing, from which the energies are extrapolated to none. r²SCAN+rVV10 (cutoff 510 eV) chose the structures. PBEsol (420 eV) and rev-vdW-DF2 (420 eV) relaxed those again wherever they give a value, with no wider search. Each of these has its own lattice constant. HSE06+D3(BJ) (420 eV) gives single points on r²SCAN+rVV10's structures. In our DFT code each final energy had a search for lower electronic states with collinear spins, which doesn't try every magnetic order. There is no spin–orbit, zero-point or thermal term, and no vibrations were calculated. The free atom is in each method's lowest state, which needn't be the real atom's.", "search": "The learned potentials PET-MAD-S v1.6.0 and PET-OMat-S v1.0.0 (with D3) and a third one relaxed 430 random, grown and altered starts, and any that split or came within 4.3 Å of its periodic image was dropped. r²SCAN+rVV10 at 450 eV on a 1×1 k-mesh shifted off Γ began to relax 8 of their low structures, and went on with 4, of which 2 had the full settings. A potential also chose some of the relaxations' steps, but every structure here ends on DFT's own forces (at most 0.06 eV/Å, or 0.08 in the other relaxed methods).", "definitions": "On the learned potentials most of this metal's clusters break bonds of this surface, so flat and heaped ones aren't compared. The energies are of the lowest structure that was met by relaxing clusters onto the surface, and include any reaction, so the binding against free atoms is only a lower bound. A positive binding is a gain.", "known_errors": "This method missed our own marks against measurements. In r²SCAN+rVV10, dimers' binding on metals had a median error of 47% (0.09 eV; always guessing the measured median gives 34%), too strong in 6 of 14, with the right sign in 10 of 11 changes over 0.1 eV. Lone atoms' binding, nearly all on metals, had a median error of 26% (0.53 eV; always guessing the measured median gives 15%), too strong in 21 of 26, with the right sign in 48 of 62 changes over 0.1 eV. Whether the flat cluster of six is the lower gave the observed wetting in 50 of 59 pairs, and wrongly said 'wets' in 9 and 'does not wet' in 0, while guessing that metals alone are wetted gets 50. No nitride, silica or passivated face was among these. A search of twice the effort from another seed, on 5 random pairs of this sort, ended over 0.1 eV lower for 3 of 10 structures and as much higher for 1 (by at most 0.6 eV, or 4% of that one's binding against free atoms).", "doubts": ["Some of these results are doubtful; see the notes after them."], "energies_eV": {"binding per atom, against lone adatoms": {"r²SCAN+rVV10": 0.19, "PBEsol": 0.2, "rev-vdW-DF2": 0.08, "HSE06+D3(BJ)": 0.15}, "energy per atom over the bulk metal": {"r²SCAN+rVV10": 1.0, "PBEsol": 0.77, "rev-vdW-DF2": 0.8}, "binding per atom, against free atoms": {"r²SCAN+rVV10": 3.89, "PBEsol": 4.88, "rev-vdW-DF2": 4.24, "HSE06+D3(BJ)": 3.02}}, "agreement_on_the_sign": {"binding per atom, against lone adatoms": "all 4 methods agree"}, "changes_of_form": ["The methods' values for the lowest cluster are of unlike magnetic states, whose atoms' moments sum to 5.3 μB in r²SCAN+rVV10, 1.6 μB in PBEsol, 4.7 μB in rev-vdW-DF2 and 5.8 μB in HSE06+D3(BJ)."], "structures_in_r²SCAN+rVV10": {"surface_cell_ang": [[14.62, 0.0], [7.31, 12.66]], "lowest": {"shape": "a line", "distances_between_neighbours_ang": [2.58], "each_atom's_nearest_in_the_slab_ang": ["S 2.20, S 2.29, S 2.40, Sn 2.50", "S 2.22, S 2.23, S 2.23"], "heights_over_the_clean_slab's_highest_atom_but_H_ang": [-0.71, 0.34], "slab_bonds_parted": {"S–Sn": 4}, "largest_move_of_a_slab_atom_but_H_ang": 1.64, "bader_charge_e": 1.41, "atoms'_Hirshfeld_moments_muB": [2.0, 3.3], "moment_of_the_cell_muB": 6.0, "highest_filled_and_lowest_empty_level_on_the_mesh_from_the_vacuum_eV": [-6.01, -5.39], "binding_within_the_cluster_lifted_off_and_frozen_eV": 1.6, "binding_of_that_frozen_cluster_to_the_slab_eV": 6.17, "distance_to_its_periodic_image_ang": 12.7, "atoms_from_its_middle_ang": ["Fe 0.01 1.18 -0.52", "Fe -0.01 -1.18 0.52"], "nearest_slab_atoms_ang": ["S -0.02 3.21 0.32", "S 1.80 0.12 0.43", "S -0.07 -3.40 0.42", "S -1.86 0.07 0.49", "Sn -2.01 2.27 -1.53", "Sn 1.52 2.04 -2.41", "Sn -0.08 -0.61 -2.45"]}}, "states_in_HSE06+D3(BJ)": {"lowest": {"moment_of_the_cell_muB": 6.0, "highest_filled_and_lowest_empty_level_on_the_mesh_from_the_vacuum_eV": [-6.49, -5.1]}, "clean slab": {"band_edges_from_the_vacuum_on_a_3x3_mesh_through_Gamma_eV": [-7.41, -4.94]}}, "lone_adatom": {"binding_against_the_free_atom_eV": {"r²SCAN+rVV10": 3.7, "PBEsol": 4.68, "rev-vdW-DF2": 4.15, "HSE06+D3(BJ)": 2.87}, "in_r²SCAN+rVV10": {"each_atom's_nearest_in_the_slab_ang": ["S 2.21, S 2.21, S 2.21, Sn 2.43"], "heights_over_the_clean_slab's_highest_atom_but_H_ang": [0.26], "largest_move_of_a_slab_atom_but_H_ang": 0.7, "bader_charge_e": 0.67, "atoms'_Hirshfeld_moments_muB": [2.2], "moment_of_the_cell_muB": 2.0, "highest_filled_and_lowest_empty_level_on_the_mesh_from_the_vacuum_eV": [-5.37, -5.09]}}, "free_atom's_unpaired_electrons": {"r²SCAN+rVV10": 4.0, "PBEsol": 4.0, "rev-vdW-DF2": 4.0, "HSE06+D3(BJ)": 4.0, "r²SCAN+rVV10 in VASP": 4.0}, "bulk_metal_cohesive_energy_eV": {"r²SCAN+rVV10": 4.88, "PBEsol": 5.66, "rev-vdW-DF2": 5.03}, "clean_slab_in_r²SCAN+rVV10": {"band_edges_from_the_vacuum_on_a_3x3_mesh_through_Gamma_eV": [-7.12, -5.16]}, "notes_on_the_results": {"doubts": ["An atom of the lowest cluster lies 0.7 Å below the slab's highest atom but H, and so in the surface or a hollow of it.", "On the learned potentials, bonds of the slab parted under 55% of the clusters of four that were let down on it. Such structures are many, so a lower one may well have been missed, for the lone adatom too."]}, "run_times": ["relaxations with a learned potential, and not DFT, 3 runs (49 to 50 atoms): 6 to 14 s each on one shared H100.", "search for a cluster's structures on the learned potential PET-MAD-S v1.6.0, 2 runs (49 to 50 atoms): 94 to 385 s each on 8 vCPUs (AMD EPYC, Intel Xeon).", "search for a cluster's structures on the learned potential PET-OMat-S v1.0.0, 2 runs (49 to 50 atoms): 148 to 165 s each on 8 vCPUs (AMD EPYC, Intel Xeon).", "r²SCAN+rVV10 points of a first look at a cluster, in our DFT code, 8 runs (49 to 50 atoms): 11 to 17 s each on one H100.", "r²SCAN+rVV10 points of a first look at a cluster (first steps chosen on PET-MAD-S v1.6.0, corrected to them), in our DFT code, 3 runs (49 to 50 atoms): 18 to 19 s each on one H100.", "r²SCAN+rVV10 points of a first look at a cluster (first steps chosen on PET-OMat-S v1.0.0, corrected to them), in our DFT code, 4 runs (49 to 50 atoms): 18 to 20 s each on one H100.", "r²SCAN+rVV10 points that relax a cluster, in our DFT code, 3 runs (49 to 50 atoms): 11 to 12 s each on one H100.", "r²SCAN+rVV10 points that relax a cluster (first steps chosen on PET-OMat-S v1.0.0, corrected to them), in our DFT code, 2 runs (49 to 50 atoms): 14 to 18 s each on one H100.", "r²SCAN+rVV10 points that relax a cluster (first steps chosen on PET-MAD-S v1.6.0, corrected to them), in our DFT code (50 atoms): 20 s on one H100.", "r²SCAN+rVV10 points that relax a cluster, with the search for lower states, in our DFT code (50 atoms): 26 s on one H100.", "r²SCAN+rVV10 points that relax a cluster, with the search for lower states (first steps chosen on PET-OMat-S v1.0.0, corrected to them), in our DFT code, 2 runs (49 to 50 atoms): 24 to 35 s each on one H100.", "PBEsol points that relax a cluster, with the search for lower states, in our DFT code (50 atoms): 37 s on one H100.", "rev-vdW-DF2 points that relax a cluster, with the search for lower states, in our DFT code (50 atoms): 22 s on one H100.", "HSE06+D3(BJ) single point of a cluster on its slab, with the search for lower states, in our DFT code, 2 runs (49 to 50 atoms): 56 to 63 s each on one H100.", "r²SCAN+rVV10 single points of a cluster lifted off its slab, with the search for lower states, in our DFT code (2 atoms): 17 s on one H100.", "r²SCAN+rVV10 scan of a sheet's lattice constant in our DFT code (3 atoms): 14 s on 8 vCPUs (AMD EPYC).", "r²SCAN+rVV10 relaxation of a clean slab in our DFT code (48 atoms): 75 s on 16 vCPUs (AMD EPYC).", "test of whether clusters break a slab's bonds, on the learned potential PET-MAD-S v1.6.0 (52 atoms): 161 s on 4 vCPUs (AMD EPYC).", "test of whether clusters break a slab's bonds, on the learned potential PET-OMat-S v1.0.0 (52 atoms): 79 s on 4 vCPUs (Intel Xeon).", "PBEsol scan of a sheet's lattice constant in our DFT code (3 atoms): 15 s on 8 vCPUs (AMD EPYC).", "PBEsol relaxation of a clean slab in our DFT code, 2 runs (48 atoms): 13 to 287 s each on 16 vCPUs (AMD EPYC, Intel Xeon).", "PBEsol points that relax a cluster, with the search for lower states (first steps chosen on PET-OMat-S v1.0.0, corrected to them), in our DFT code (49 atoms): 19 s on one H100.", "rev-vdW-DF2 scan of a sheet's lattice constant in our DFT code (3 atoms): 21 s on 8 vCPUs (AMD EPYC).", "rev-vdW-DF2 relaxation of a clean slab in our DFT code, 2 runs (48 atoms): 18 to 114 s each on 16 vCPUs (AMD EPYC, Intel Xeon 6975P-C).", "rev-vdW-DF2 points that relax a cluster, with the search for lower states (first steps chosen on PET-OMat-S v1.0.0, corrected to them), in our DFT code (49 atoms): 30 s on one H100.", "r²SCAN+rVV10 single point of a clean slab, with the search for lower states, in our DFT code (48 atoms): 148 s on 16 vCPUs (Intel Xeon 6975P-C).", "r²SCAN+rVV10 states of a free atom in our DFT code (1 atoms): 74 s on 8 vCPUs (AMD EPYC).", "r²SCAN+rVV10 relaxation of a bulk metal in our DFT code (1 atoms): 10 s on 8 vCPUs (AMD EPYC).", "r²SCAN+rVV10 single point of a clean slab, for its band edges, in our DFT code (48 atoms): 9 s on one H200.", "PBEsol single point of a clean slab, with the search for lower states, in our DFT code (48 atoms): 36 s on 16 vCPUs (AMD EPYC).", "PBEsol states of a free atom in our DFT code (1 atoms): 20 s on 8 vCPUs (AMD EPYC).", "PBEsol relaxation of a bulk metal in our DFT code (1 atoms): 8 s on 8 vCPUs (AMD EPYC).", "rev-vdW-DF2 single point of a clean slab, with the search for lower states, in our DFT code (48 atoms): 49 s on 16 vCPUs (AMD EPYC).", "rev-vdW-DF2 states of a free atom in our DFT code (1 atoms): 234 s on 8 vCPUs (AMD EPYC).", "rev-vdW-DF2 relaxation of a bulk metal in our DFT code (1 atoms): 9 s on 8 vCPUs (AMD EPYC).", "HSE06+D3(BJ) single point of a clean slab, with the search for lower states, in our DFT code (48 atoms): 22 s on one H200.", "HSE06+D3(BJ) states of a free atom in our DFT code (1 atoms): 105 s on 8 vCPUs (AMD EPYC 9755).", "HSE06+D3(BJ) single point of a clean slab, for its band edges, in our DFT code (48 atoms): 7 s on one H200."]}